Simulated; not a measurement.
{"property": "local vibrational modes of a defect", "host": "wurtzite AlN", "formula": "AlN", "defect": "Si on a site of Al paired with Si on a site of Al", "symbol": "Si_Al–Si_Al", "charge": "0", "space_group_of_the_host": "P6_3mc", "series": ["Local modes of Si on a site of Al paired with another defect, in wurtzite AlN", "Local modes of Si_Al–Si_Al in wurtzite AlN, by charge", "Local modes of Si_Al–Si_Al(0) across hosts"], "method": "Every value is calculated by DFT, and not measured, in the plane-wave PAW program VASP 6.6.1, and is in the meta-GGA r²SCAN unless it's under another method's name. The cell has 72 sites, on the lattice of r²SCAN in our DFT code, with one mean-value k-point, a cutoff of 500 eV and the PAW files Al, N_GW_new and Si. Each run began with a rough one in PBEsol. The form and spin that it starts from were the lowest at this charge in HSE06, in a search of many sites, shapes and spins in our DFT code, on an earlier build, in which this charge is stable for some Fermi levels. That leaves out states whose carrier spreads into the host's bands. Such a search misses a lower form in about 4% of cases. r²SCAN relaxed that start, and moved each light atom (Si#2 and Si#1) by ±0.02 Å along three axes. The other force constants began as the perfect supercell's in r²SCAN, with guessed springs for new bonds. Those that a local mode needs were then calculated, by further moves along it, until at least 95% of it lay along calculated moves. That analysis is by our own code. To compare methods, the screened hybrid HSE06 and the GGAs PBEsol and RPBE were each set to relax the defect in that cell, and to move it there along the highest of those modes, up to three (only the highest of a degenerate set), allowing for a small change in their shape. All keep that one lattice. Each method's own would change its values. There is no dispersion term, spin–orbit coupling, temperature or zero-point expansion of the lattice.", "lab_check": "For modes of heavier atoms, r²SCAN passed a check against 45 measured lines in semiconductors, with none in an oxide. It found no mode for one. Its harmonic values of the rest were 2.0% off on average and 9% at worst, and its changes between defects in one host were 8% off, with the right sign in 269 of the 270 that were over 3%. HSE06 was about 2% off, and PBEsol and RPBE 3 to 4% too low. Over both H and heavier atoms, 45 isotope shifts were 4.6% off. Most of the measured lines were read in abstracts, reviews and tables, and no mode in a gap of the host's bands was among them.", "known_error": "In 95 defects in oxides, nitrides and other crystals with wide gaps, a cell of about twice this size changed local modes by 0.5% on average and 2.6% at most, but for one that relaxed otherwise. A 2×2×2 k-mesh changed those of about 120 defects by 0.2% on average and 3% at most. Harder PAW files at 950 eV changed 115 defects' modes by 0.5% on average and 7% at most. Moving every atom changed three defects' by at most 0.2%. A mode near a band's edge can count as local in one cell and not in another, and one can be missed if it's weakly localised, above all in a gap, or if it lies mostly on a displaced neighbour. Under 1,000 cm⁻¹ HSE06's values, which come from its forces, are now and then rough. ", "definitions": "A local mode here lies outside the perfect crystal's phonon bands (over 1% above their top, or in a gap and 2.5% clear of them), and has at least 30% of its kinetic energy on the light atoms and their neighbours. The defect's other atoms may have modes of their own, which are given apart, and only where they were calculated and lie over 2% above the bands. The point group is that of the atoms within about 3 Å of the defect, to 0.05 Å. Modes that it makes degenerate are given as one, at their mean, since the cell's shape and its k-points can split them, and can lower the point group too. Wavenumbers are harmonic unless they're called anharmonic, and are for each element's commonest isotope. Whether a mode shows in infrared absorption or Raman scattering isn't calculated. A light atom's force constants and own wavenumbers are with every other atom held, along its three principal axes, and aren't lines of a spectrum. Its quartiles are those of the wavenumbers among which its kinetic energy along that axis is shared once all atoms move. Inside the host's bands these are rough, since they rest mostly on the perfect crystal's force constants, and are no sharp lines. A small v is a vacancy.", "structure_in_r²SCAN": {"shape": "One Si lies 0.77 Å from a 4-fold site of Al, with 3 N at 1.79 to 1.80 Å and 2 Al at 2.41 Å. One Si lies on a 4-fold site of Al, with 4 N at 1.71 to 1.80 Å. Those two atoms are 3.68 Å apart.", "point_group": "C1, but within 0.15 Å of Cs", "atoms_Å": {"Si#1": "0.000 0.000 0.000", "Si#2": "-2.199 -1.276 -2.665", "N#3": "-2.298 -1.338 -0.959", "N#4": "-0.724 1.390 -0.858", "N#5": "0.847 -1.321 -0.857", "N#6": "-2.175 -2.959 -3.290", "N#7": "-0.743 -0.430 -3.291", "N#8": "-0.617 -0.357 1.648", "N#9": "-3.642 -0.406 -3.292", "Al#10": "0.990 2.187 -0.162", "Al#11": "2.390 -0.236 -0.164"}, "largest_force_left_eV/Å": 0.006}, "electrons_in_r²SCAN": {"net_spin_μB": 0, "least_gap_within_one_spin_at_the_k_point_eV": 2.48, "energies_of_other_net_spins_above_it_unrelaxed_eV": {"2 μB": 2.55}}, "top_of_the_host's_phonon_bands_in_r²SCAN": "898 cm⁻¹, from the force constants of a perfect cell of 160 sites. Those lack the long-range field of the longest longitudinal optical waves, which may lie higher, or in a gap. Without that field a gap among the optical bands can also close, and a mode in it then isn't listed.", "local_modes": [{"r²SCAN_wavenumber_cm⁻¹": 919, "degeneracy": 1, "lies": "2% above the host's phonon bands, but so near them that the longest longitudinal optical waves, which the cell lacks, may reach it", "motion": "It mainly stretches N#3–Si#2.", "shares_of_its_kinetic_energy": {"N#3": 0.6, "Si#2": 0.19}, "moves_for_a_longest_of_1": {"Si#1": "0.04 0.03 -0.05", "Si#2": "0.04 0.03 -0.39", "N#3": "-0.20 -0.12 0.97", "N#4": "0.00 -0.02 0.10", "N#5": "-0.01 0.00 0.08", "N#6": "-0.01 -0.08 0.02", "N#7": "0.05 0.02 0.01", "N#8": "-0.10 -0.06 0.00", "N#9": "-0.07 0.02 0.02"}, "changes_of_bonds_with_those_moves": {"Si#2–N#3": 1.38, "Si#2–N#7": -0.14, "Si#1–N#8": 0.12}, "isotopes_in_r²SCAN": [{"change": "³⁰Si in place of ²⁸Si at Si#2 and Si#1", "wavenumber_cm⁻¹": 913, "shift_cm⁻¹": -5.7}, {"change": "¹⁵N in place of ¹⁴N at N#3", "no_value": "It then mixes with other modes, or no longer counts as local."}], "by_method_cm⁻¹": {"r²SCAN": 919, "HSE06": 924, "PBEsol": 893, "RPBE": 894}, "methods'_range_as_%_of_their_mean": 3.4}, {"r²SCAN_wavenumber_cm⁻¹": 606, "degeneracy": 1, "lies": "in the gap between the host's phonon bands, from 577 to 623 cm⁻¹", "motion": "It's mostly a motion of other atoms, with under a tenth of its kinetic energy on Si#2 and Si#1.", "shares_of_its_kinetic_energy": {"N#8": 0.37, "N#7": 0.09, "Si#1": 0.05, "N#9": 0.04, "N#6": 0.03}, "moves_for_a_longest_of_1": {"Si#1": "0.07 0.03 -0.24", "Si#2": "-0.07 -0.01 -0.02", "N#5": "0.03 -0.04 0.02", "N#6": "0.23 0.08 -0.15", "N#7": "0.06 0.17 0.45", "N#8": "0.54 0.39 0.74", "N#9": "0.06 -0.07 -0.31", "Al#10": "-0.08 0.00 -0.06", "Al#11": "-0.07 -0.07 -0.05"}, "changes_of_bonds_with_those_moves": {"Si#1–N#4": -0.11, "Si#1–N#8": 0.67, "Si#1–Al#11": -0.14}, "isotopes_in_r²SCAN": [{"change": "³⁰Si in place of ²⁸Si at Si#2 and Si#1", "wavenumber_cm⁻¹": 605, "shift_cm⁻¹": -0.9}, {"change": "¹⁵N in place of ¹⁴N at N#8", "no_value": "It then mixes with other modes, or no longer counts as local."}], "by_method_cm⁻¹": {"r²SCAN": 606, "HSE06": 606, "PBEsol": 597, "RPBE": 601}, "methods'_range_as_%_of_their_mean": 1.5}], "light_atoms_in_r²SCAN": [{"atom": "Si#2", "neighbours_Å": {"N#3": 1.71, "N#6": 1.795, "N#7": 1.796, "N#9": 1.798}, "principal_axes": [{"axis": "-0.18 -0.10 0.98", "force_constant_eV/Å²": 36.9, "own_wavenumber_cm⁻¹": 599, "quartiles_cm⁻¹": [300, 500, 760]}, {"axis": "-0.45 0.89 0.01", "force_constant_eV/Å²": 29.3, "own_wavenumber_cm⁻¹": 534, "quartiles_cm⁻¹": [350, 470, 690]}, {"axis": "0.88 0.44 0.21", "force_constant_eV/Å²": 27.8, "own_wavenumber_cm⁻¹": 520, "quartiles_cm⁻¹": [310, 450, 660]}]}, {"atom": "Si#1", "neighbours_Å": {"N#4": 1.786, "N#5": 1.788, "N#8": 1.796, "Al#10": 2.406, "Al#11": 2.407}, "principal_axes": [{"axis": "0.49 -0.87 0.03", "force_constant_eV/Å²": 31.6, "own_wavenumber_cm⁻¹": 554, "quartiles_cm⁻¹": [290, 440, 740]}, {"axis": "-0.45 -0.22 0.87", "force_constant_eV/Å²": 29.6, "own_wavenumber_cm⁻¹": 537, "quartiles_cm⁻¹": [310, 440, 610]}, {"axis": "0.75 0.44 0.50", "force_constant_eV/Å²": 18.6, "own_wavenumber_cm⁻¹": 426, "quartiles_cm⁻¹": [190, 390, 480]}]}], "bonds_by_method_Å": {"Si#2–N#3": {"r²SCAN": 1.71, "HSE06": 1.709, "PBEsol": 1.721, "RPBE": 1.723}, "mean from Si#1 to N#4, N#5 and N#8": {"r²SCAN": 1.79, "HSE06": 1.787, "PBEsol": 1.794, "RPBE": 1.795}}, "host_crystal": {"primitive_cell_Å": ["3.1071 0.0000 0.0000", "-1.5536 2.6908 0.0000", "0.0000 0.0000 4.9789"], "supercell_matrices": {"72 sites": [[-3, -1, -1], [3, 1, -1], [0, -3, 1]]}}, "run_times": ["r²SCAN relaxation, force constants and local modes, in VASP, in the small cell (72 atoms): 3,468 s on 16 vCPUs (AMD EPYC).", "HSE06 relaxation and displacements, in VASP, in the small cell (72 atoms): 630 s on 16 vCPUs (AMD EPYC).", "PBEsol relaxation and displacements, in VASP, in the small cell (72 atoms): 290 s on 16 vCPUs (AMD EPYC).", "RPBE relaxation and displacements, in VASP, in the small cell (72 atoms): 173 s on 16 vCPUs (Intel Xeon).", "r²SCAN single point at another spin, in VASP, in the small cell (72 atoms): 66 s on 16 vCPUs (AMD EPYC)."]}